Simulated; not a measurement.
{"material": "P-4m2 Ga₂AsP(100) [zincblende (110)] on I4/mmm Bi₂O₂Se(103)", "family": "junctions of semiconductors and insulators", "design": {"substrate": "Bi2O2Se", "film": "Ga2AsP", "fit": 1}, "method": "One abrupt interface between two stoichiometric slabs in vacuum, at 0 K, with the film strained to the substrate. Indices are on the axes of each space group's standard setting. Each crystal was relaxed beforehand in r²SCAN+rVV10 in VASP. The learned potential PET-MAD ranked its faces and endings, and with D3 chose the arrangement, and but for magnetic metals and some other magnets set the film's thinning and inner displacements and each slab's far face, which DFT holds as they are. r²SCAN+rVV10 in our DFT code (PAW, 480 eV, dipole correction) relaxed up to 6 Å on each side of the interface, and the same atoms of each slab alone, for up to three pairs of endings. The values are those of the pair with the highest work of separation less the cost of its two cuts, which is the potential's less what the bare slabs gain in DFT. Band edges are those of the unstrained bulk crystals in HSE06, plus any spin–orbit shift, lined up by the atoms' potentials in each slab's middle, and followed to the interface along any field there. The spin–orbit shifts of Bi₂O₂Se are HSE06's own, on that build. They're how far the whole zone's edges move, against the mean potential, when the coupling is turned on. The spin–orbit shifts of Ga₂AsP are from r²SCAN in VASP.", "check_against_measurements": {"summary": "The valence offsets were compared with published measurements on 103 pairs, whatever face was measured, and the conduction offsets on 40, many of them derived from measured gaps. They were 0.91 and 0.93 eV off (root mean square). Half of the valence offsets were within 0.38 eV, but 19 missed by over 1 eV, and the worst by 3.9 eV. Sorted afterwards, those with a face that is said to be made neutral by a partly filled plane, or with a warning of a field, did no better than predicting no change, and those with a gap of over 6 eV were about 1.2 eV off. The work and the dipole are unchecked. About a fifth of the library was added after this comparison: most of its magnets, ordered alloys and semimetals, every crystal of over 24 atoms, and those with Pr, Nd or a noble gas.", "properties": {"valence offset": {"bar": "missed, with a mean error in a change of 0.92 eV, against a bar of 0.35 and 1.76 for predicting no change", "least_change_taken_as_resolved": "0.95 eV"}, "conduction offset": {"bar": "missed, with a mean error in a change of 0.70 eV, against a bar of 0.35 and 1.42 for predicting no change", "least_change_taken_as_resolved": "0.95 eV"}}}, "known_limit": "Our DFT code often warns that a k-mesh, which is shifted off Γ, lacks the crystal's symmetry. For 107 bulk crystals with that warning, the HSE06 gaps were within 0.1 eV of VASP's. Its effect on the slabs is untested.", "warnings": ["Under this face, Ga₂AsP's ordered cell has planes with unlike shares of As and P, where a random alloy's are alike. So its bare levels and the values belong to this ordering and ending, and needn't be the alloy's.", "Ga₂AsP is a small ordered cell, which stands for a crystal whose mixed atoms are usually disordered. Its gap and band edges may differ from a random one's by a few tenths of an eV.", "Nothing tests how far the two crystals would react in time, or whether this interface could be grown. Other faces, endings or oxygen contents can give very different values."], "caution": "Some of these results are doubtful; see the notes after them.", "substrate": {"formula": "Bi2O2Se", "space_group": "I4/mmm", "lattice_lengths_A": [3.884, 3.884, 12.224], "face": "(103)", "cells_in_the_ending": 1, "outer_planes_before_relaxing": "O, BiSe at 0.6 Å, Bi at 0.9 Å, O at 1.4 Å", "on_the_relaxed_bare_face": "each element's outermost atom lies at a depth of 0.0 Å for O, 0.6 Å for Bi and 0.8 Å for Se", "hse06_gap_eV": 0.86, "r2scan_rvv10_gap_without_spin_orbit_coupling_eV": 0.85, "spin_orbit_coupling_included": true, "bare_ionisation_energy_eV": 5.48, "bare_electron_affinity_eV": 4.62}, "film": {"formula": "Ga2AsP", "space_group": "P-4m2", "lattice_lengths_A": [3.912, 3.912, 5.561], "face": "(100)", "cells_in_the_ending": 1, "outer_planes_before_relaxing": "GaP, GaAs at 2.0 Å", "on_the_relaxed_bare_face": "each element's outermost atom lies at a depth of 0.0 Å for P, 0.5 Å for Ga and 2.1 Å for As", "note": "The lattice lengths are the unstrained crystal's, and the bare levels the strained film's.", "hse06_gap_eV": 1.76, "r2scan_rvv10_gap_without_spin_orbit_coupling_eV": 1.45, "spin_orbit_coupling_included": true, "bare_ionisation_energy_eV": 5.4, "bare_electron_affinity_eV": 3.64}, "fit": "3 cells of Ga₂AsP(100) on 2 of Bi₂O₂Se(103), with [010] along [010], in 65.6 Å² and 152 atoms; the film is strained by +1.2% and −0.7% in the plane and −0.2% along its normal", "values": {"valence_offset_eV": 0.85, "conduction_offset_eV": 1.75, "work_of_separation_J_per_m2": 0.79, "shortest_distance_across_A": 1.65, "interface_dipole_eV": 0.78, "alignment": "staggered (type II), with the lower conduction edge in Bi₂O₂Se and the higher valence edge in Ga₂AsP"}, "standard_errors": {}, "definitions": {"valence_offset_eV": "The film's valence edge less the substrate's.", "conduction_offset_eV": "The film's conduction edge less the substrate's.", "work_of_separation_J_per_m2": "The energy to part the interface into two relaxed slabs, with the film still strained.", "shortest_distance_across_A": "The shortest distance between an atom of the substrate and one of the film.", "interface_dipole_eV": "How far joining raises the film's levels against the substrate's, from where a common vacuum level puts them."}, "search": ["the learned potential PET-MAD, with D3's dispersion, relaxed 32 placings of 2 pairs of endings, and has a work of separation of 0.79 J/m² for this one", "Bi₂O₂Se ends, before relaxing and in one cell of its face, in O, BiSe at 0.6 Å, Bi at 0.9 Å, O at 1.4 Å", "Ga₂AsP ends, before relaxing and in one cell of its face, in GaP, GaAs at 2.0 Å", "Ga₂AsP's indices are on its ordered cell's axes, and its (100) is the (110) face of its parent zincblende"], "other_endings": ["in the same DFT with Ga₂AsP ending in GaAs, GaP at 2.0 Å, which ranks 0.17 J/m² behind: valence offset +0.60 eV, conduction offset +1.51 eV, dipole +0.51 eV and work of separation 0.63 J/m², with a bare ionisation energy of 5.38 eV for Ga₂AsP and Ga–O nearest across (its joined cell's furthest atom, of O, moved 0.76 Å)"], "bonding": "shortest distance across 1.65 Å (P–O, the film's atom first); contacts within 1.17 times their covalent radii and 0.7 Å of both atoms' shortest: P–O 1.5 per nm² at 1.65 Å, Ga–O 1.5 per nm² at 1.97 Å, Ga–Se 1.5 per nm² at 2.51 Å, Ga–Bi 1.5 per nm² at 2.75 Å", "structure": {"cell_A": [[3.884, 0.0, 0.0], [0.0, 16.889, 0.0], [0.0, 0.0, 57.6]], "symbols": "O Bi Se Bi O O Bi Se Bi O O Bi Se Bi O O Bi Se Bi O O Bi Se Bi O O Bi Se Bi O O Bi Se Bi O O Bi Se Bi O O Bi Se Bi O O Bi Se Bi O O Bi Se Bi O O Bi Se Bi O O Bi Se Bi O O Bi Se Bi O O Bi Se Bi O O Bi Se Bi O Ga As Ga P Ga As Ga P Ga As Ga P Ga As Ga P Ga As Ga P Ga As Ga P Ga As Ga P Ga As Ga P Ga As Ga P Ga As Ga P Ga As Ga P Ga As Ga P Ga As Ga P Ga As Ga P Ga As Ga P Ga As Ga P Ga As Ga P Ga As Ga P", "substrate_atoms": 80, "positions_from_the_learned_potential_A": [[1.91, 6.69, 6.5], [1.92, 4.45, 7.03], [3.87, 1.99, 7.3], [3.8, 7.52, 7.34], [3.86, 5.38, 7.84], [1.93, 4.14, 9.23], [1.94, 1.85, 9.63], [1.97, 7.63, 9.86], [3.87, 4.98, 10.18], [3.88, 2.8, 10.65], [1.94, 1.41, 12.01], [3.88, 7.6, 12.55], [1.94, 4.96, 12.72], [3.88, 2.32, 12.88], [3.88, 0.07, 13.42], [3.88, 7.17, 14.82], [3.88, 4.92, 15.36], [1.94, 2.28, 15.53], [1.94, 8.08, 15.69], [1.94, 5.83, 16.23], [3.88, 4.49, 17.64], [3.88, 2.24, 18.17], [3.88, 8.04, 18.34], [1.94, 5.4, 18.51], [1.94, 3.15, 19.04], [3.88, 1.81, 20.45], [1.94, 8.0, 20.98], [3.88, 5.36, 21.15], [1.94, 2.72, 21.32], [1.94, 0.47, 21.85], [1.94, 7.58, 23.25], [1.95, 5.37, 23.82], [3.88, 2.67, 24.32], [1.95, 16.87, 24.1], [3.88, 6.28, 24.66], [1.94, 5.0, 26.15], [1.95, 2.82, 26.85], [0.0, 16.55, 26.76], [0.01, 6.05, 26.92], [3.88, 3.78, 27.81], [3.86, 15.13, 6.5], [3.86, 12.89, 7.03], [1.93, 10.44, 7.3], [1.86, 15.97, 7.34], [1.92, 13.82, 7.84], [3.88, 12.58, 9.23], [3.88, 10.29, 9.63], [0.03, 16.08, 9.86], [1.93, 13.43, 10.18], [1.93, 11.24, 10.65], [3.88, 9.85, 12.01], [1.94, 16.04, 12.55], [3.88, 13.4, 12.72], [1.94, 10.76, 12.88], [1.94, 8.51, 13.42], [1.94, 15.61, 14.82], [1.94, 13.36, 15.36], [3.88, 10.72, 15.53], [3.88, 16.53, 15.69], [3.88, 14.27, 16.23], [1.94, 12.93, 17.64], [1.94, 10.68, 18.17], [1.94, 16.49, 18.34], [3.88, 13.85, 18.51], [3.88, 11.59, 19.04], [1.94, 10.25, 20.45], [3.88, 16.44, 20.98], [1.94, 13.81, 21.15], [3.88, 11.17, 21.32], [3.88, 8.91, 21.85], [0.0, 16.01, 23.27], [0.0, 13.59, 23.86], [1.94, 11.11, 23.85], [0.0, 8.61, 24.06], [1.94, 14.61, 24.67], [0.0, 13.27, 26.09], [3.88, 10.62, 26.88], [1.94, 8.55, 26.68], [1.94, 14.23, 26.84], [1.94, 12.07, 27.96], [1.93, 13.58, 50.36], [3.87, 9.14, 51.1], [3.88, 10.43, 48.99], [1.93, 11.8, 48.84], [1.94, 13.18, 46.9], [3.88, 9.02, 46.96], [3.88, 10.43, 44.98], [1.94, 11.8, 44.98], [1.93, 13.16, 43.02], [3.88, 8.99, 43.03], [3.88, 10.43, 41.07], [1.94, 11.8, 41.07], [1.93, 13.16, 39.12], [3.88, 8.99, 39.12], [3.88, 10.43, 37.17], [1.94, 11.8, 37.17], [1.93, 13.16, 35.22], [3.88, 8.99, 35.22], [3.88, 10.45, 33.23], [1.94, 11.87, 33.17], [1.94, 13.35, 31.2], [3.88, 8.81, 31.38], [3.88, 10.36, 29.61], [1.94, 11.66, 29.55], [1.93, 2.32, 50.36], [3.87, 14.77, 51.1], [3.88, 16.06, 48.99], [1.93, 0.54, 48.84], [1.94, 1.92, 46.9], [3.88, 14.65, 46.96], [3.88, 16.06, 44.98], [1.94, 0.54, 44.98], [1.93, 1.9, 43.02], [3.88, 14.62, 43.03], [3.88, 16.06, 41.07], [1.94, 0.54, 41.07], [1.93, 1.9, 39.12], [3.88, 14.62, 39.12], [3.88, 16.06, 37.17], [1.94, 0.54, 37.17], [1.93, 1.9, 35.22], [3.88, 14.62, 35.22], [3.88, 16.02, 33.2], [1.94, 0.46, 33.35], [1.94, 1.9, 31.53], [3.88, 14.82, 31.03], [0.0, 16.71, 29.25], [1.94, 1.08, 29.39], [1.93, 7.95, 50.36], [3.87, 3.52, 51.1], [3.88, 4.8, 48.99], [1.93, 6.17, 48.84], [1.94, 7.55, 46.9], [3.88, 3.39, 46.96], [3.88, 4.8, 44.98], [1.94, 6.17, 44.98], [1.93, 7.53, 43.02], [3.88, 3.36, 43.03], [3.88, 4.8, 41.07], [1.94, 6.17, 41.07], [1.93, 7.53, 39.12], [3.88, 3.36, 39.12], [3.88, 4.8, 37.17], [1.94, 6.17, 37.17], [1.93, 7.53, 35.22], [3.88, 3.36, 35.22], [3.88, 4.86, 33.36], [1.94, 6.17, 33.32], [1.94, 7.36, 31.28], [3.88, 3.28, 31.58], [0.0, 4.58, 29.61], [1.94, 5.94, 29.41]], "relaxed_positions_A": [[1.91, 6.69, 6.5], [1.92, 4.45, 7.03], [3.87, 1.99, 7.3], [3.8, 7.52, 7.34], [3.86, 5.38, 7.84], [1.93, 4.14, 9.23], [1.94, 1.85, 9.63], [1.97, 7.63, 9.86], [3.87, 4.98, 10.18], [3.88, 2.8, 10.65], [1.94, 1.41, 12.01], [3.88, 7.6, 12.55], [1.94, 4.96, 12.72], [3.88, 2.32, 12.88], [3.88, 0.07, 13.42], [3.88, 7.17, 14.82], [3.88, 4.92, 15.36], [1.94, 2.28, 15.53], [1.94, 8.08, 15.69], [1.94, 5.83, 16.23], [3.88, 4.49, 17.64], [3.88, 2.24, 18.17], [3.88, 8.04, 18.34], [1.94, 5.4, 18.51], [1.94, 3.15, 19.04], [3.88, 1.81, 20.45], [1.94, 8.0, 20.98], [3.88, 5.36, 21.15], [1.94, 2.72, 21.32], [1.94, 0.47, 21.85], [1.94, 7.59, 23.24], [1.94, 5.4, 23.86], [3.88, 2.67, 24.31], [1.94, 16.87, 24.1], [3.89, 6.3, 24.68], [1.94, 5.02, 26.18], [1.94, 2.86, 26.84], [-0.0, 16.54, 26.78], [0.0, 6.1, 26.96], [3.88, 3.77, 27.82], [3.86, 15.13, 6.5], [3.86, 12.89, 7.03], [1.93, 10.44, 7.3], [1.86, 15.97, 7.34], [1.92, 13.82, 7.84], [3.88, 12.58, 9.23], [3.88, 10.29, 9.63], [0.03, 16.08, 9.86], [1.93, 13.43, 10.18], [1.93, 11.24, 10.65], [3.88, 9.85, 12.01], [1.94, 16.04, 12.55], [3.88, 13.4, 12.72], [1.94, 10.76, 12.88], [1.94, 8.51, 13.42], [1.94, 15.61, 14.82], [1.94, 13.36, 15.36], [3.88, 10.72, 15.53], [3.88, 16.53, 15.69], [3.88, 14.27, 16.23], [1.94, 12.93, 17.64], [1.94, 10.68, 18.17], [1.94, 16.49, 18.34], [3.88, 13.85, 18.51], [3.88, 11.59, 19.04], [1.94, 10.25, 20.45], [3.88, 16.44, 20.98], [1.94, 13.81, 21.15], [3.88, 11.17, 21.32], [3.88, 8.91, 21.85], [0.0, 16.0, 23.27], [-0.0, 13.6, 23.89], [1.94, 11.13, 23.83], [0.0, 8.62, 24.07], [1.94, 14.6, 24.7], [-0.0, 13.24, 26.11], [3.88, 10.67, 26.88], [1.94, 8.53, 26.64], [1.94, 14.25, 26.87], [1.94, 12.03, 27.97], [1.93, 13.57, 50.39], [3.88, 9.14, 51.13], [3.88, 10.43, 49.02], [1.94, 11.79, 48.87], [1.94, 13.18, 46.93], [3.88, 9.02, 46.98], [3.89, 10.43, 45.01], [1.94, 11.8, 45.0], [1.94, 13.16, 43.05], [3.88, 8.98, 43.05], [3.89, 10.43, 41.1], [1.94, 11.8, 41.1], [1.94, 13.16, 39.15], [3.88, 8.98, 39.15], [3.89, 10.43, 37.2], [1.94, 11.8, 37.2], [1.94, 13.16, 35.24], [3.88, 8.98, 35.25], [3.88, 10.45, 33.25], [1.94, 11.87, 33.18], [1.94, 13.35, 31.2], [3.88, 8.8, 31.39], [3.88, 10.36, 29.61], [1.94, 11.66, 29.57], [1.93, 2.31, 50.39], [3.88, 14.77, 51.13], [3.88, 16.06, 49.02], [1.94, 0.53, 48.87], [1.94, 1.92, 46.93], [3.88, 14.64, 46.98], [3.89, 16.06, 45.01], [1.94, 0.54, 45.0], [1.94, 1.9, 43.05], [3.88, 14.61, 43.05], [3.89, 16.06, 41.1], [1.94, 0.54, 41.1], [1.94, 1.9, 39.15], [3.88, 14.61, 39.15], [3.89, 16.06, 37.2], [1.94, 0.54, 37.2], [1.94, 1.9, 35.24], [3.88, 14.61, 35.25], [3.88, 16.02, 33.24], [1.94, 0.46, 33.38], [1.94, 1.89, 31.56], [3.88, 14.84, 31.06], [-0.0, 16.71, 29.29], [1.94, 1.09, 29.41], [1.93, 7.94, 50.39], [3.88, 3.51, 51.13], [3.88, 4.8, 49.02], [1.94, 6.16, 48.87], [1.94, 7.55, 46.93], [3.88, 3.39, 46.98], [3.89, 4.8, 45.01], [1.94, 6.17, 45.0], [1.94, 7.53, 43.05], [3.88, 3.35, 43.05], [3.89, 4.8, 41.1], [1.94, 6.17, 41.1], [1.94, 7.53, 39.15], [3.88, 3.35, 39.15], [3.89, 4.8, 37.2], [1.94, 6.17, 37.2], [1.94, 7.53, 35.24], [3.88, 3.35, 35.25], [3.88, 4.86, 33.38], [1.94, 6.17, 33.34], [1.94, 7.36, 31.31], [3.88, 3.28, 31.6], [-0.0, 4.56, 29.62], [1.94, 5.94, 29.43]], "largest_force_eV_per_A": 0.065}, "notes_on_the_results": {"warnings": ["The comparison with measurements had no search of the whole zone, and took every spin–orbit shift from r²SCAN, so it doesn't test how the edges of Bi₂O₂Se are found here."]}, "run_times": ["structure search with the learned potential PET-MAD and D3 (152 atoms): 292 s on 16 vCPUs (AMD EPYC).", "r²SCAN+rVV10 potentials and edges of a bulk crystal in our DFT code, 2 runs (4 to 5 atoms): 5 to 7 s each on 16 vCPUs (AMD EPYC, Intel Xeon).", "HSE06 band edges of a bulk crystal in our DFT code, 2 runs (4 to 5 atoms): 6 s each on 16 vCPUs (AMD EPYC).", "r²SCAN+rVV10 relaxation of a slab in our DFT code, 5 runs (72 to 152 atoms): 41 to 644 s each on 16 vCPUs (AMD EPYC, Intel Xeon).", "r²SCAN+rVV10 single point of a slab in our DFT code, 5 runs (72 to 152 atoms): 74 to 435 s each on 16 vCPUs (AMD EPYC, Intel Xeon).", "HSE06 band edges of Bi₂O₂Se, at listed points and over the zone, in our DFT code (5 atoms): 14 s on 16 vCPUs (AMD EPYC).", "HSE06 band edges of Bi₂O₂Se over the zone, without and with spin–orbit coupling, each started from r²SCAN, in our DFT code (5 atoms): 34 s on 16 vCPUs (Intel Xeon).", "HSE06 band edges of Ga₂AsP, at listed points and over the zone, in our DFT code (4 atoms): 11 s on 16 vCPUs (Intel Xeon)."]}